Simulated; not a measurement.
{"material": "P-31c Ti₃O(0001) on R-3m GeSb₂Te₄(0001)", "family": "metals on semiconductors and insulators", "design": {"substrate": "GeSb2Te4", "film": "Ti3O", "fit": 1}, "method": "One abrupt interface between two stoichiometric slabs in vacuum, at 0 K, with the film strained to the substrate. Indices are on the axes of each space group's standard setting. Each crystal was relaxed beforehand in r²SCAN+rVV10 in VASP. The learned potential PET-MAD ranked its faces and endings, and with D3 chose the arrangement, and but for magnetic metals and some other magnets set the film's thinning and inner displacements and each slab's far face, which DFT holds as they are. r²SCAN+rVV10 in our DFT code (PAW, 480 eV, dipole correction) relaxed up to 6 Å on each side of the interface, and the same atoms of each slab alone, for up to three pairs of endings. The values are those of the pair with the highest work of separation less the cost of its two cuts, which is the potential's less what the bare slabs gain in DFT. Band edges are those of the unstrained bulk crystals in HSE06, plus any spin–orbit shift, lined up by the atoms' potentials in each slab's middle, and followed to the interface along any field there. The spin–orbit shifts of GeSb₂Te₄ are HSE06's own, on that build. They're how far the whole zone's edges move, against the mean potential, when the coupling is turned on.", "check_against_measurements": {"summary": "The barriers were compared with published measurements on 249 pairs, whatever face was measured and with a pair's two barriers related by its measured gap, and were 0.45 eV off for electrons and 0.53 for holes (root mean square), with the largest misses on wide gaps. Their differences between two substrates under one metal beat predicting none, though for electrons only narrowly without the gaps of over 5 eV, but those between two metals on one substrate didn't: they were 0.44 eV off against 0.38, though 70% of those measured at 0.2 eV or more had the right sign. The works were compared with those of 62 pairs, mostly from liquid drops on ceramics or glass and then raised by 28% (the median by which the solid metals' calculated surface energies exceed their liquids' measured surface tensions), and were 0.76 J/m² too high on average, most of all on nitrides, SiC and diamond, and their differences were worse than predicting none (1.04 against 0.54 J/m²). The dipole is unchecked. Where two metals' barriers were calculated to differ by 0.65 eV or more, the measured difference was typically a third of that, so a ranking of metals is the calculation's, and may not hold in real contacts. The 25 electron barriers that were calculated at 0.6 eV or less, with 1.5 eV or more for holes, were 0.5 eV too low on average. About a fifth of the library was added after this comparison: most of its magnets, ordered alloys and semimetals, every crystal of over 24 atoms, and those with Pr, Nd or a noble gas. Eleven electron barriers with those metals, seven of them Cr's, were then 0.77 eV off, or 0.43 without Cr on BN, which was 2.2 eV too low. Three more were stopped unfinished.", "properties": {"electron barrier": {"bar": "missed, with an error in a change of substrate of 0.63 eV, against a bar of 0.40 and 1.31 for predicting no change", "least_change_taken_as_resolved": "0.65 eV"}, "hole barrier": {"bar": "missed, with an error in a change of substrate of 0.80 eV, against a bar of 0.40 and 1.71 for predicting no change", "least_change_taken_as_resolved": "0.8 eV"}}, "failed": {"a barrier's change between two metals on one substrate": "an error of 0.44 eV, against a bar of 0.40 and 0.38 for predicting no change", "work of separation": "an error in a change of 1.04 J/m², against a bar of 0.45 and 0.54 for predicting no change"}}, "known_limit": "Against measurements of liquid metals on crystals with a gap, this method's works of separation did worse than predicting no change. They are those of ideal, clean faces, and can be many times the measured ones, above all on diamond, SiC and nitrides. Our DFT code often warns that a k-mesh, which is shifted off Γ, lacks the crystal's symmetry. For 107 bulk crystals with that warning, the HSE06 gaps were within 0.1 eV of VASP's. Its effect on the slabs is untested.", "warnings": ["GeSb₂Te₄ is a small ordered cell, which stands for a crystal whose mixed atoms are usually disordered. Its gap and band edges may differ from a random one's by a few tenths of an eV.", "Nothing tests how far the two crystals would react in time, or whether this interface could be grown. Other faces, endings or oxygen contents can give very different values."], "caution": "Some of these results are doubtful; see the notes after them.", "substrate": {"formula": "GeSb2Te4", "space_group": "R-3m", "lattice_lengths_A": [4.26, 4.26, 41.25], "face": "(0001)", "cells_in_the_ending": 1, "outer_planes_before_relaxing": "Te, Sb at 1.7 Å", "on_the_relaxed_bare_face": "each element's outermost atom lies at a depth of 0.0 Å for Te, 1.7 Å for Sb and 5.4 Å for Ge", "hse06_gap_eV": 0.12, "r2scan_rvv10_gap_without_spin_orbit_coupling_eV": 0.31, "spin_orbit_coupling_included": true, "bare_ionisation_energy_eV": 4.61, "bare_electron_affinity_eV": 4.48}, "film": {"formula": "Ti3O", "space_group": "P-31c", "lattice_lengths_A": [5.127, 5.127, 9.462], "face": "(0001)", "cells_in_the_ending": 1, "outer_planes_before_relaxing": "Ti₃, Ti₃ at 2.2 Å", "on_the_relaxed_bare_face": "each element's outermost atom lies at a depth of 0.0 Å for Ti and 3.5 Å for O", "note": "The lattice lengths are the unstrained crystal's, and the bare levels the strained film's.", "bare_work_function_eV": 4.91}, "fit": "3 cells of Ti₃O(0001) on 4 of GeSb₂Te₄(0001), with [10-10] along [1-210], in 62.9 Å² and 128 atoms; the film is strained by −4.1% and −4.1% in the plane and +2.6% along its normal", "values": {"electron_barrier_eV": null, "hole_barrier_eV": null, "work_of_separation_J_per_m2": 1.79, "shortest_distance_across_A": 2.67, "interface_dipole_eV": null}, "standard_errors": {"electron_barrier_eV": null, "hole_barrier_eV": null, "interface_dipole_eV": null}, "definitions": {"electron_barrier_eV": "The substrate's conduction edge less the Fermi level.", "hole_barrier_eV": "The Fermi level less the substrate's valence edge.", "work_of_separation_J_per_m2": "The energy to part the interface into two relaxed slabs, with the film still strained.", "shortest_distance_across_A": "The shortest distance between an atom of the substrate and one of the film.", "interface_dipole_eV": "How far joining raises the film's levels against the substrate's, from where a common vacuum level puts them.", "standard_errors": "Rough allowances for tied endings, a field in a slab, charge in r²SCAN's bands or a semimetal's gap on the k-mesh. They aren't statistical, and leave out the method's own error."}, "search": ["the learned potential PET-MAD, with D3's dispersion, relaxed 48 placings of 3 pairs of endings, and has a work of separation of 2.18 J/m² for this one", "GeSb₂Te₄ ends, before relaxing and in one cell of its face, in Te, Sb at 1.7 Å", "Ti₃O ends, before relaxing and in one cell of its face, in Ti₃, Ti₃ at 2.2 Å"], "other_endings": null, "bonding": "shortest distance across 2.67 Å (Ti–Te, the film's atom first); contacts within 1.17 times their covalent radii and 0.7 Å of both atoms' shortest: Ti–Te 19.1 per nm² at 2.67–3.07 Å", "structure": {"cell_A": [[8.52, 0.0, 0.0], [-4.26, 7.378, 0.0], [0.0, 0.0, 53.76]], "symbols": "Te Sb Te Ge Te Sb Te Te Sb Te Ge Te Sb Te Te Sb Te Ge Te Sb Te Te Sb Te Ge Te Sb Te Te Sb Te Ge Te Sb Te Te Sb Te Ge Te Sb Te Te Sb Te Ge Te Sb Te Te Sb Te Ge Te Sb Te O O Ti Ti Ti Ti Ti Ti O O Ti Ti Ti Ti Ti Ti O O Ti Ti Ti Ti Ti Ti O O Ti Ti Ti Ti Ti Ti O O Ti Ti Ti Ti Ti Ti O O Ti Ti Ti Ti Ti Ti O O Ti Ti Ti Ti Ti Ti O O Ti Ti Ti Ti Ti Ti O O Ti Ti Ti Ti Ti Ti", "substrate_atoms": 56, "positions_from_the_learned_potential_A": [[0.0, 2.46, 6.89], [2.14, 1.23, 8.59], [0.0, 0.0, 10.6], [-0.0, 2.46, 12.26], [2.13, 1.23, 13.95], [2.13, 3.69, 15.96], [-0.0, 2.46, 17.66], [2.13, 1.23, 20.61], [0.0, 0.0, 22.31], [0.0, 2.46, 24.32], [2.13, 1.23, 26.01], [2.13, 3.73, 27.77], [-0.01, 2.45, 29.65], [2.1, 1.24, 31.67], [-2.13, 6.15, 6.89], [0.01, 4.92, 8.59], [-2.13, 3.69, 10.6], [-2.13, 6.15, 12.26], [-0.0, 4.92, 13.95], [-0.0, 7.38, 15.96], [-2.13, 6.15, 17.66], [-0.0, 4.92, 20.61], [-2.13, 3.69, 22.31], [-2.13, 6.15, 24.32], [-0.0, 4.92, 26.01], [0.05, 7.35, 27.78], [-2.14, 6.17, 29.65], [-0.09, 4.88, 31.58], [4.26, 2.46, 6.89], [6.4, 1.23, 8.59], [4.26, 0.0, 10.6], [4.26, 2.46, 12.26], [6.39, 1.23, 13.95], [6.39, 3.69, 15.96], [4.26, 2.46, 17.66], [6.39, 1.23, 20.61], [4.26, 0.0, 22.31], [4.26, 2.46, 24.32], [6.39, 1.23, 26.01], [6.36, 3.69, 27.88], [4.23, 2.44, 29.65], [6.36, 1.36, 31.6], [2.13, 6.15, 6.89], [4.27, 4.92, 8.59], [2.13, 3.69, 10.6], [2.13, 6.15, 12.26], [4.26, 4.92, 13.95], [4.26, 7.38, 15.96], [2.13, 6.15, 17.66], [4.26, 4.92, 20.61], [2.13, 3.69, 22.31], [2.13, 6.15, 24.32], [4.26, 4.92, 26.01], [4.22, 7.36, 27.76], [2.15, 6.14, 29.59], [4.42, 4.82, 31.62], [5.06, 1.23, 46.86], [-0.62, 6.15, 46.87], [-0.59, 4.53, 45.87], [-2.04, 6.94, 45.87], [0.77, 6.98, 45.87], [6.48, 0.4, 43.59], [3.64, 5.33, 43.58], [0.81, 5.33, 43.58], [5.06, 1.23, 42.31], [2.22, 6.15, 42.3], [0.81, 6.97, 41.01], [2.21, 4.51, 41.01], [3.64, 6.96, 41.01], [0.79, 5.32, 38.77], [3.65, 0.4, 38.75], [-2.03, 5.33, 38.77], [5.06, 1.26, 37.46], [-0.64, 6.12, 37.46], [-0.63, 4.49, 36.13], [-2.03, 6.94, 36.14], [0.79, 6.97, 36.27], [6.49, 0.36, 34.09], [3.59, 5.36, 34.1], [0.84, 5.34, 34.08], [-3.46, 6.14, 46.86], [3.64, 3.69, 46.87], [3.67, 2.07, 45.87], [2.22, 4.48, 45.87], [5.03, 4.52, 45.87], [-2.04, 5.32, 43.59], [-0.62, 2.87, 43.58], [5.07, 2.87, 43.58], [-3.46, 6.14, 42.31], [-2.04, 3.69, 42.3], [5.07, 4.51, 41.01], [6.47, 2.05, 41.01], [-0.62, 4.5, 41.01], [5.06, 2.86, 38.77], [3.66, 5.32, 38.78], [2.22, 2.88, 38.75], [-3.43, 6.13, 37.47], [3.67, 3.67, 37.47], [3.66, 2.06, 36.13], [2.22, 4.5, 36.28], [5.06, 4.51, 36.16], [-2.05, 5.27, 33.76], [-0.65, 2.87, 33.72], [5.12, 2.91, 33.8], [0.8, 3.68, 46.86], [-0.62, 1.23, 46.87], [3.67, 6.98, 45.87], [6.48, 2.02, 45.87], [0.77, 2.06, 45.87], [2.22, 2.86, 43.59], [3.64, 0.41, 43.58], [0.81, 0.41, 43.58], [0.8, 3.68, 42.31], [2.22, 1.23, 42.3], [0.81, 2.05, 41.01], [-2.05, 6.97, 41.01], [3.64, 2.04, 41.01], [0.8, 0.4, 38.75], [-0.61, 2.87, 38.77], [6.48, 0.43, 38.77], [0.77, 3.67, 37.46], [-0.62, 1.27, 37.47], [3.65, 6.97, 36.3], [6.49, 2.06, 36.15], [0.78, 2.06, 36.13], [2.23, 2.96, 33.94], [3.7, 0.38, 33.92], [0.73, 0.36, 33.96]], "relaxed_positions_A": [[0.0, 2.46, 6.89], [2.14, 1.23, 8.59], [0.0, 0.0, 10.6], [0.0, 2.46, 12.26], [2.13, 1.23, 13.95], [2.13, 3.69, 15.96], [0.0, 2.46, 17.66], [2.13, 1.23, 20.61], [0.0, 0.0, 22.31], [0.0, 2.46, 24.32], [2.13, 1.23, 26.01], [2.14, 3.71, 27.69], [-0.05, 2.49, 29.72], [2.13, 1.23, 31.65], [-2.13, 6.15, 6.89], [0.01, 4.92, 8.59], [-2.13, 3.69, 10.6], [-2.13, 6.15, 12.26], [0.0, 4.92, 13.95], [0.0, 7.38, 15.96], [-2.13, 6.15, 17.66], [0.0, 4.92, 20.61], [-2.13, 3.69, 22.31], [-2.13, 6.15, 24.32], [0.0, 4.92, 26.01], [0.03, 7.36, 27.66], [-2.14, 6.15, 29.71], [-0.07, 4.91, 31.59], [4.26, 2.46, 6.89], [6.4, 1.23, 8.59], [4.26, 0.0, 10.6], [4.26, 2.46, 12.26], [6.39, 1.23, 13.95], [6.39, 3.69, 15.96], [4.26, 2.46, 17.66], [6.39, 1.23, 20.61], [4.26, 0.0, 22.31], [4.26, 2.46, 24.32], [6.39, 1.23, 26.01], [6.41, 3.67, 27.82], [4.25, 2.47, 29.71], [6.37, 1.32, 31.6], [2.13, 6.15, 6.89], [4.27, 4.92, 8.59], [2.13, 3.69, 10.6], [2.13, 6.15, 12.26], [4.26, 4.92, 13.95], [4.26, 7.38, 15.96], [2.13, 6.15, 17.66], [4.26, 4.92, 20.61], [2.13, 3.69, 22.31], [2.13, 6.15, 24.32], [4.26, 4.92, 26.01], [4.25, 7.36, 27.69], [2.16, 6.15, 29.5], [4.38, 4.86, 31.6], [5.06, 1.22, 46.88], [-0.62, 6.15, 46.89], [-0.59, 4.52, 45.89], [-2.04, 6.94, 45.89], [0.77, 6.98, 45.89], [6.47, 0.4, 43.61], [3.64, 5.33, 43.61], [0.81, 5.32, 43.61], [5.06, 1.22, 42.33], [2.22, 6.15, 42.32], [0.81, 6.97, 41.03], [2.21, 4.51, 41.03], [3.64, 6.95, 41.03], [0.79, 5.32, 38.79], [3.66, 0.39, 38.78], [-2.03, 5.33, 38.79], [5.06, 1.25, 37.48], [-0.63, 6.13, 37.49], [-0.62, 4.49, 36.16], [-2.03, 6.93, 36.14], [0.78, 6.97, 36.25], [6.49, 0.37, 34.11], [3.61, 5.34, 34.12], [0.83, 5.33, 34.1], [-3.46, 6.14, 46.88], [3.64, 3.69, 46.89], [3.67, 2.07, 45.89], [2.22, 4.48, 45.89], [5.03, 4.52, 45.89], [-2.05, 5.32, 43.61], [-0.62, 2.87, 43.61], [5.07, 2.87, 43.61], [-3.46, 6.14, 42.33], [-2.04, 3.69, 42.32], [5.07, 4.51, 41.03], [6.47, 2.05, 41.03], [-0.62, 4.5, 41.03], [5.06, 2.86, 38.79], [3.67, 5.3, 38.79], [2.23, 2.87, 38.79], [-3.43, 6.14, 37.5], [3.66, 3.66, 37.5], [3.67, 2.06, 36.13], [2.23, 4.49, 36.28], [5.06, 4.5, 36.18], [-2.03, 5.28, 33.79], [-0.64, 2.86, 33.69], [5.1, 2.88, 33.81], [0.8, 3.68, 46.88], [-0.62, 1.23, 46.89], [3.67, 6.98, 45.89], [6.48, 2.02, 45.89], [0.77, 2.06, 45.89], [2.21, 2.86, 43.61], [3.64, 0.41, 43.61], [0.81, 0.41, 43.61], [0.8, 3.68, 42.33], [2.22, 1.23, 42.32], [0.81, 2.05, 41.03], [-2.05, 6.97, 41.03], [3.64, 2.04, 41.03], [0.8, 0.4, 38.79], [-0.6, 2.85, 38.8], [6.49, 0.42, 38.79], [0.79, 3.67, 37.49], [-0.62, 1.24, 37.5], [3.65, 6.96, 36.29], [6.49, 2.05, 36.17], [0.76, 2.07, 36.15], [2.21, 2.91, 33.98], [3.68, 0.38, 33.91], [0.75, 0.38, 34.0]], "largest_force_eV_per_A": 0.04}, "notes_on_the_results": {"warnings": ["Spin–orbit coupling may close or invert GeSb₂Te₄'s gap, so its edges may be out by a few tenths of an eV.", "The Fermi level has reached r²SCAN's own conduction band, whose carriers hold it back, so the barriers are less sure. The edges are read just behind the relaxed atoms.", "The comparison with measurements had no search of the whole zone, and took every spin–orbit shift from r²SCAN, so it doesn't test how the edges of GeSb₂Te₄ are found here."], "why_null": "Values of electron_barrier_eV, hole_barrier_eV, interface_dipole_eV and other_endings that aren't known to be sound are left out."}, "run_times": ["structure search with the learned potential PET-MAD and D3 (128 atoms): 193 s on 16 vCPUs (AMD EPYC).", "r²SCAN+rVV10 potentials and edges of a bulk crystal in our DFT code (7 atoms): 18 s on 16 vCPUs (Intel Xeon).", "HSE06 band edges of a bulk crystal in our DFT code (7 atoms): 31 s on 16 vCPUs (AMD EPYC).", "r²SCAN+rVV10 relaxation of a slab in our DFT code, 5 runs (56 to 128 atoms): 43 to 375 s each on 16 vCPUs (AMD EPYC, Intel Xeon).", "r²SCAN+rVV10 single point of a slab in our DFT code, 5 runs (56 to 128 atoms): 46 to 486 s each on 16 vCPUs (AMD EPYC, Intel Xeon).", "HSE06 band edges of GeSb₂Te₄, at listed points and over the zone, in our DFT code (7 atoms): 35 s on 16 vCPUs (Intel Xeon).", "HSE06 band edges of GeSb₂Te₄ over the zone, without and with spin–orbit coupling, each started from r²SCAN, in our DFT code (7 atoms): 131 s on 16 vCPUs (Intel Xeon)."]}